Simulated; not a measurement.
{"material": "Fm-3m Ag(100) on Pnma CaSc₂O₄(001)", "family": "metals on semiconductors and insulators", "design": {"substrate": "CaSc2O4", "film": "Ag", "fit": 1}, "method": "One abrupt interface between two stoichiometric slabs in vacuum, at 0 K, with the film strained to the substrate. Indices are on the axes of each space group's standard setting. Each crystal was relaxed beforehand in r²SCAN+rVV10 in VASP. The learned potential PET-MAD ranked its faces and endings, and with D3 chose the arrangement, and but for magnetic metals and some other magnets set the film's thinning and inner displacements and each slab's far face, which DFT holds as they are. r²SCAN+rVV10 in our DFT code (PAW, 480 eV, dipole correction) relaxed up to 6 Å on each side of the interface, and the same atoms of each slab alone, for up to three pairs of endings. The values are those of the pair with the highest work of separation less the cost of its two cuts, which is the potential's less what the bare slabs gain in DFT. Band edges are those of the unstrained bulk crystals in HSE06, plus any spin–orbit shift from r²SCAN in VASP, lined up by the atoms' potentials in each slab's middle, and followed to the interface along any field there.", "check_against_measurements": {"summary": "The barriers were compared with published measurements on 249 pairs, whatever face was measured and with a pair's two barriers related by its measured gap, and were 0.45 eV off for electrons and 0.53 for holes (root mean square), with the largest misses on wide gaps. Their differences between two substrates under one metal beat predicting none, though for electrons only narrowly without the gaps of over 5 eV, but those between two metals on one substrate didn't: they were 0.44 eV off against 0.38, though 70% of those measured at 0.2 eV or more had the right sign. The works were compared with those of 62 pairs, mostly from liquid drops on ceramics or glass and then raised by 28% (the median by which the solid metals' calculated surface energies exceed their liquids' measured surface tensions), and were 0.76 J/m² too high on average, most of all on nitrides, SiC and diamond, and their differences were worse than predicting none (1.04 against 0.54 J/m²). The dipole is unchecked. Where two metals' barriers were calculated to differ by 0.65 eV or more, the measured difference was typically a third of that, so a ranking of metals is the calculation's, and may not hold in real contacts. The 25 electron barriers that were calculated at 0.6 eV or less, with 1.5 eV or more for holes, were 0.5 eV too low on average. About a fifth of the library was added after this comparison: most of its magnets, ordered alloys and semimetals, every crystal of over 24 atoms, and those with Pr, Nd or a noble gas. Eleven electron barriers with those metals, seven of them Cr's, were then 0.77 eV off, or 0.43 without Cr on BN, which was 2.2 eV too low. Three more were stopped unfinished.", "properties": {"electron barrier": {"bar": "missed, with an error in a change of substrate of 0.63 eV, against a bar of 0.40 and 1.31 for predicting no change", "least_change_taken_as_resolved": "0.65 eV"}, "hole barrier": {"bar": "missed, with an error in a change of substrate of 0.80 eV, against a bar of 0.40 and 1.71 for predicting no change", "least_change_taken_as_resolved": "0.8 eV"}}, "failed": {"a barrier's change between two metals on one substrate": "an error of 0.44 eV, against a bar of 0.40 and 0.38 for predicting no change", "work of separation": "an error in a change of 1.04 J/m², against a bar of 0.45 and 0.54 for predicting no change"}}, "known_limit": "Against measurements of liquid metals on crystals with a gap, this method's works of separation did worse than predicting no change. They are those of ideal, clean faces, and can be many times the measured ones, above all on diamond, SiC and nitrides.", "warnings": ["Only those faces of CaSc₂O₄ that have small cells were tried, so it may have one of lower energy.", "Nothing tests how far the two crystals would react in time, or whether this interface could be grown. Other faces, endings or oxygen contents can give very different values."], "substrate": {"formula": "CaSc2O4", "space_group": "Pnma", "lattice_lengths_A": [9.422, 3.139, 11.103], "face": "(001)", "cells_in_the_ending": 1, "outer_planes_before_relaxing": "O, CaO at 0.6 Å, Sc₂ at 1.2 Å, O at 1.6 Å", "on_the_relaxed_bare_face": "each element's outermost atom lies at a depth of 0.0 Å for O, 0.8 Å for Ca and 0.9 Å for Sc", "hse06_gap_eV": 5.2, "r2scan_rvv10_gap_without_spin_orbit_coupling_eV": 3.99, "spin_orbit_coupling_included": false, "bare_ionisation_energy_eV": 6.77, "bare_electron_affinity_eV": 1.58}, "film": {"formula": "Ag", "space_group": "Fm-3m", "lattice_lengths_A": [4.083, 4.083, 4.083], "face": "(100)", "cells_in_the_ending": 1, "outer_planes_before_relaxing": "Ag, Ag at 2.0 Å", "note": "The lattice lengths are the unstrained crystal's, and the bare levels the strained film's.", "bare_work_function_eV": 4.28}, "fit": "10 cells of Ag(100) on 3 of CaSc₂O₄(001), with [021] along [010], in 88.7 Å² and 228 atoms; the film is strained by +3.2% and +3.2% in the plane and −4.4% along its normal", "values": {"electron_barrier_eV": 1.86, "hole_barrier_eV": 3.34, "work_of_separation_J_per_m2": 1.01, "shortest_distance_across_A": 2.2, "interface_dipole_eV": 0.84}, "standard_errors": {}, "definitions": {"electron_barrier_eV": "The substrate's conduction edge less the Fermi level.", "hole_barrier_eV": "The Fermi level less the substrate's valence edge.", "work_of_separation_J_per_m2": "The energy to part the interface into two relaxed slabs, with the film still strained.", "shortest_distance_across_A": "The shortest distance between an atom of the substrate and one of the film.", "interface_dipole_eV": "How far joining raises the film's levels against the substrate's, from where a common vacuum level puts them."}, "search": ["the learned potential PET-MAD, with D3's dispersion, relaxed 32 placings, and has a work of separation of 1.18 J/m² for this one", "CaSc₂O₄ ends, before relaxing and in one cell of its face, in O, CaO at 0.6 Å, Sc₂ at 1.2 Å, O at 1.6 Å"], "other_endings": [], "bonding": "shortest distance across 2.20 Å (Ag–O, the film's atom first); contacts within 1.17 times their covalent radii and 0.7 Å of both atoms' shortest: Ag–O 3.4 per nm² at 2.20–2.37 Å, Ag–Ca 7.9 per nm² at 3.02–3.71 Å, Ag–Sc 5.6 per nm² at 3.28–3.58 Å", "structure": {"cell_A": [[9.418, 0.0, 0.0], [0.0, 9.422, 0.0], [0.0, 0.0, 46.08]], "symbols": "O O Ca Sc Sc O O O O Sc Sc Ca O O O O Ca Sc Sc O O O O Sc Sc Ca O O O O Ca Sc Sc O O O O Sc Sc Ca O O O O Ca Sc Sc O O O O Sc Sc Ca O O O O Ca Sc Sc O O O O Sc Sc Ca O O O O Ca Sc Sc O O O O Sc Sc Ca O O O O Ca Sc Sc O O O O Sc Sc Ca O O O O Ca Sc Sc O O O O Sc Sc Ca O O O O Ca Sc Sc O O O O Sc Sc Ca O O O O Ca Sc Sc O O O O Sc Sc Ca O O O O Ca Sc Sc O O O O Sc Sc Ca O O O O Ca Sc Sc O O O O Sc Sc Ca O O Ag Ag Ag Ag Ag Ag Ag Ag Ag Ag Ag Ag Ag Ag Ag Ag Ag Ag Ag Ag Ag Ag Ag Ag Ag Ag Ag Ag Ag Ag Ag Ag Ag Ag Ag Ag Ag Ag Ag Ag Ag Ag Ag Ag Ag Ag Ag Ag Ag Ag Ag Ag Ag Ag Ag Ag Ag Ag Ag Ag", "substrate_atoms": 168, "positions_from_the_learned_potential_A": [[2.36, 0.22, 6.65], [0.79, 6.76, 7.23], [2.36, 2.31, 7.41], [2.36, 5.64, 7.71], [0.79, 8.82, 7.56], [0.79, 4.05, 7.76], [0.79, 1.34, 8.76], [2.36, 8.34, 9.18], [2.36, 5.46, 9.7], [2.36, 0.75, 10.1], [0.79, 4.04, 10.11], [0.78, 7.19, 10.5], [2.36, 2.82, 10.79], [0.79, 0.24, 11.32], [0.78, 4.91, 12.0], [2.35, 7.46, 12.49], [0.78, 2.41, 12.7], [0.78, 8.75, 13.16], [2.35, 5.46, 13.21], [2.35, 0.75, 13.56], [2.35, 3.54, 14.14], [0.78, 5.88, 14.66], [0.78, 8.67, 15.25], [0.78, 3.96, 15.59], [2.35, 0.67, 15.65], [2.35, 7.01, 16.1], [0.78, 1.96, 16.32], [2.35, 4.51, 16.8], [2.35, 9.23, 17.56], [0.78, 6.67, 18.04], [2.35, 2.3, 18.25], [2.35, 5.38, 18.71], [0.78, 8.67, 18.77], [0.78, 3.96, 19.11], [0.78, 1.17, 19.69], [2.35, 8.25, 20.22], [2.35, 5.47, 20.8], [2.35, 0.75, 21.14], [0.78, 4.04, 21.2], [0.78, 7.12, 21.65], [2.35, 2.75, 21.87], [0.78, 0.2, 22.35], [0.79, 4.93, 23.07], [2.35, 7.5, 23.6], [0.78, 2.44, 23.82], [0.78, 8.76, 24.25], [2.36, 5.46, 24.25], [2.34, 0.76, 24.65], [2.35, 3.6, 25.2], [0.8, 5.96, 25.67], [0.79, 8.73, 26.48], [0.8, 4.04, 26.71], [2.33, 0.85, 26.66], [2.39, 7.02, 27.01], [0.74, 2.01, 27.15], [2.37, 4.77, 27.8], [5.5, 0.22, 6.65], [3.93, 6.76, 7.23], [5.5, 2.31, 7.41], [5.5, 5.64, 7.71], [3.93, 8.82, 7.56], [3.93, 4.05, 7.76], [3.93, 1.34, 8.76], [5.49, 8.34, 9.18], [5.5, 5.46, 9.7], [5.5, 0.75, 10.1], [3.93, 4.04, 10.11], [3.92, 7.19, 10.5], [5.49, 2.82, 10.79], [3.93, 0.24, 11.32], [3.92, 4.91, 12.0], [5.49, 7.46, 12.49], [3.92, 2.41, 12.7], [3.92, 8.75, 13.16], [5.49, 5.46, 13.21], [5.49, 0.75, 13.56], [5.49, 3.54, 14.14], [3.92, 5.88, 14.66], [3.92, 8.67, 15.25], [3.92, 3.96, 15.59], [5.49, 0.67, 15.65], [5.49, 7.01, 16.1], [3.92, 1.96, 16.32], [5.49, 4.51, 16.8], [5.49, 9.23, 17.56], [3.92, 6.67, 18.04], [5.49, 2.3, 18.25], [5.49, 5.38, 18.71], [3.92, 8.67, 18.77], [3.92, 3.96, 19.11], [3.92, 1.17, 19.69], [5.49, 8.25, 20.22], [5.49, 5.47, 20.8], [5.49, 0.75, 21.14], [3.92, 4.04, 21.2], [3.92, 7.12, 21.65], [5.49, 2.75, 21.87], [3.92, 0.2, 22.35], [3.92, 4.94, 23.07], [5.49, 7.5, 23.59], [3.92, 2.44, 23.81], [3.92, 8.76, 24.25], [5.5, 5.46, 24.25], [5.49, 0.75, 24.65], [5.49, 3.59, 25.17], [3.93, 5.96, 25.66], [3.92, 8.73, 26.46], [3.93, 4.03, 26.68], [5.46, 0.8, 26.67], [5.53, 6.97, 27.02], [3.91, 2.0, 27.13], [5.5, 4.78, 27.69], [8.64, 0.22, 6.65], [7.06, 6.76, 7.23], [8.64, 2.31, 7.41], [8.63, 5.64, 7.71], [7.07, 8.82, 7.56], [7.07, 4.05, 7.76], [7.07, 1.34, 8.76], [8.63, 8.34, 9.18], [8.63, 5.46, 9.7], [8.63, 0.75, 10.1], [7.07, 4.04, 10.11], [7.06, 7.19, 10.5], [8.63, 2.82, 10.79], [7.07, 0.24, 11.32], [7.06, 4.91, 12.0], [8.63, 7.46, 12.49], [7.06, 2.41, 12.7], [7.06, 8.75, 13.16], [8.63, 5.46, 13.21], [8.63, 0.75, 13.56], [8.63, 3.54, 14.14], [7.06, 5.88, 14.66], [7.06, 8.67, 15.25], [7.06, 3.96, 15.59], [8.63, 0.67, 15.65], [8.63, 7.01, 16.1], [7.06, 1.96, 16.32], [8.63, 4.51, 16.8], [8.63, 9.23, 17.56], [7.06, 6.67, 18.04], [8.63, 2.3, 18.25], [8.63, 5.38, 18.71], [7.06, 8.67, 18.77], [7.06, 3.96, 19.11], [7.06, 1.17, 19.69], [8.63, 8.25, 20.22], [8.63, 5.47, 20.8], [8.63, 0.75, 21.14], [7.06, 4.04, 21.2], [7.06, 7.12, 21.65], [8.63, 2.75, 21.87], [7.06, 0.2, 22.35], [7.07, 4.94, 23.06], [8.64, 7.5, 23.59], [7.06, 2.43, 23.81], [7.06, 8.75, 24.26], [8.63, 5.46, 24.25], [8.63, 0.75, 24.68], [8.63, 3.6, 25.18], [7.08, 5.96, 25.66], [7.06, 8.71, 26.47], [7.07, 4.01, 26.69], [8.6, 0.79, 26.71], [8.67, 6.97, 27.04], [7.03, 1.98, 27.17], [8.64, 4.75, 27.74], [2.66, 8.18, 39.43], [3.61, 0.64, 37.52], [2.67, 8.18, 35.56], [3.6, 0.65, 33.61], [2.61, 8.21, 31.68], [3.62, 0.59, 29.69], [3.6, 5.35, 39.43], [4.55, 7.23, 37.52], [3.61, 5.35, 35.56], [4.54, 7.26, 33.61], [3.59, 5.32, 31.71], [4.53, 7.32, 29.88], [4.54, 2.53, 39.43], [5.49, 4.41, 37.52], [4.55, 2.52, 35.56], [5.5, 4.4, 33.61], [4.54, 2.52, 31.63], [5.47, 4.44, 29.84], [9.25, 7.24, 39.43], [0.78, 9.12, 37.52], [9.26, 7.24, 35.56], [0.77, 9.13, 33.62], [9.23, 7.25, 31.68], [0.77, 9.02, 29.63], [0.78, 4.41, 39.43], [1.72, 6.29, 37.52], [0.78, 4.41, 35.56], [1.71, 6.29, 33.61], [0.77, 4.35, 31.67], [1.72, 6.28, 29.84], [1.72, 1.58, 39.43], [2.66, 3.47, 37.52], [1.72, 1.58, 35.56], [2.66, 3.44, 33.62], [1.73, 1.57, 31.6], [2.66, 3.41, 29.71], [6.43, 6.29, 39.43], [7.37, 8.18, 37.52], [6.43, 6.29, 35.56], [7.38, 8.2, 33.62], [6.44, 6.32, 31.71], [7.33, 8.25, 29.7], [7.37, 3.47, 39.43], [8.31, 5.35, 37.52], [7.38, 3.47, 35.56], [8.32, 5.34, 33.62], [7.39, 3.44, 31.66], [8.28, 5.43, 29.83], [8.31, 0.64, 39.43], [9.26, 2.52, 37.52], [8.32, 0.64, 35.56], [9.26, 2.51, 33.63], [8.35, 0.66, 31.63], [9.28, 2.46, 29.67], [5.49, 9.12, 39.43], [6.43, 1.58, 37.52], [5.49, 9.12, 35.56], [6.44, 1.6, 33.63], [5.52, 9.2, 31.68], [6.47, 1.6, 29.68]], "relaxed_positions_A": [[2.36, 0.22, 6.65], [0.79, 6.76, 7.23], [2.36, 2.31, 7.41], [2.36, 5.64, 7.71], [0.79, 8.82, 7.56], [0.79, 4.05, 7.76], [0.79, 1.34, 8.76], [2.36, 8.34, 9.18], [2.36, 5.46, 9.7], [2.36, 0.75, 10.1], [0.79, 4.04, 10.11], [0.78, 7.19, 10.5], [2.36, 2.82, 10.79], [0.79, 0.24, 11.32], [0.78, 4.91, 12.0], [2.35, 7.46, 12.49], [0.78, 2.41, 12.7], [0.78, 8.75, 13.16], [2.35, 5.46, 13.21], [2.35, 0.75, 13.56], [2.35, 3.54, 14.14], [0.78, 5.88, 14.66], [0.78, 8.67, 15.25], [0.78, 3.96, 15.59], [2.35, 0.67, 15.65], [2.35, 7.01, 16.1], [0.78, 1.96, 16.32], [2.35, 4.51, 16.8], [2.35, 9.23, 17.56], [0.78, 6.67, 18.04], [2.35, 2.3, 18.25], [2.35, 5.38, 18.71], [0.78, 8.67, 18.77], [0.78, 3.96, 19.11], [0.78, 1.17, 19.69], [2.35, 8.25, 20.22], [2.35, 5.47, 20.8], [2.35, 0.75, 21.14], [0.78, 4.04, 21.2], [0.78, 7.12, 21.65], [2.35, 2.75, 21.87], [0.78, 0.2, 22.35], [0.79, 4.95, 23.05], [2.35, 7.5, 23.59], [0.78, 2.43, 23.83], [0.78, 8.76, 24.26], [2.36, 5.46, 24.25], [2.34, 0.75, 24.66], [2.35, 3.6, 25.18], [0.8, 5.95, 25.67], [0.78, 8.7, 26.45], [0.79, 4.02, 26.7], [2.33, 0.81, 26.69], [2.39, 6.99, 27.02], [0.75, 2.0, 27.13], [2.36, 4.75, 27.78], [5.5, 0.22, 6.65], [3.93, 6.76, 7.23], [5.5, 2.31, 7.41], [5.5, 5.64, 7.71], [3.93, 8.82, 7.56], [3.93, 4.05, 7.76], [3.93, 1.34, 8.76], [5.49, 8.34, 9.18], [5.5, 5.46, 9.7], [5.5, 0.75, 10.1], [3.93, 4.04, 10.11], [3.92, 7.19, 10.5], [5.49, 2.82, 10.79], [3.93, 0.24, 11.32], [3.92, 4.91, 12.0], [5.49, 7.46, 12.49], [3.92, 2.41, 12.7], [3.92, 8.75, 13.16], [5.49, 5.46, 13.21], [5.49, 0.75, 13.56], [5.49, 3.54, 14.14], [3.92, 5.88, 14.66], [3.92, 8.67, 15.25], [3.92, 3.96, 15.59], [5.49, 0.67, 15.65], [5.49, 7.01, 16.1], [3.92, 1.96, 16.32], [5.49, 4.51, 16.8], [5.49, 9.23, 17.56], [3.92, 6.67, 18.04], [5.49, 2.3, 18.25], [5.49, 5.38, 18.71], [3.92, 8.67, 18.77], [3.92, 3.96, 19.11], [3.92, 1.17, 19.69], [5.49, 8.25, 20.22], [5.49, 5.47, 20.8], [5.49, 0.75, 21.14], [3.92, 4.04, 21.2], [3.92, 7.12, 21.65], [5.49, 2.75, 21.87], [3.92, 0.2, 22.35], [3.93, 4.95, 23.05], [5.49, 7.5, 23.59], [3.92, 2.43, 23.83], [3.92, 8.75, 24.26], [5.5, 5.46, 24.25], [5.49, 0.75, 24.66], [5.5, 3.59, 25.16], [3.93, 5.95, 25.65], [3.92, 8.7, 26.44], [3.92, 4.01, 26.68], [5.47, 0.78, 26.68], [5.52, 6.96, 27.03], [3.91, 1.98, 27.09], [5.5, 4.77, 27.69], [8.64, 0.22, 6.65], [7.06, 6.76, 7.23], [8.64, 2.31, 7.41], [8.63, 5.64, 7.71], [7.07, 8.82, 7.56], [7.07, 4.05, 7.76], [7.07, 1.34, 8.76], [8.63, 8.34, 9.18], [8.63, 5.46, 9.7], [8.63, 0.75, 10.1], [7.07, 4.04, 10.11], [7.06, 7.19, 10.5], [8.63, 2.82, 10.79], [7.07, 0.24, 11.32], [7.06, 4.91, 12.0], [8.63, 7.46, 12.49], [7.06, 2.41, 12.7], [7.06, 8.75, 13.16], [8.63, 5.46, 13.21], [8.63, 0.75, 13.56], [8.63, 3.54, 14.14], [7.06, 5.88, 14.66], [7.06, 8.67, 15.25], [7.06, 3.96, 15.59], [8.63, 0.67, 15.65], [8.63, 7.01, 16.1], [7.06, 1.96, 16.32], [8.63, 4.51, 16.8], [8.63, 9.23, 17.56], [7.06, 6.67, 18.04], [8.63, 2.3, 18.25], [8.63, 5.38, 18.71], [7.06, 8.67, 18.77], [7.06, 3.96, 19.11], [7.06, 1.17, 19.69], [8.63, 8.25, 20.22], [8.63, 5.47, 20.8], [8.63, 0.75, 21.14], [7.06, 4.04, 21.2], [7.06, 7.12, 21.65], [8.63, 2.75, 21.87], [7.06, 0.2, 22.35], [7.07, 4.95, 23.05], [8.64, 7.5, 23.59], [7.06, 2.42, 23.81], [7.06, 8.75, 24.26], [8.63, 5.46, 24.26], [8.63, 0.75, 24.68], [8.63, 3.59, 25.17], [7.08, 5.95, 25.65], [7.06, 8.69, 26.44], [7.07, 3.99, 26.68], [8.61, 0.78, 26.71], [8.66, 6.96, 27.04], [7.04, 1.97, 27.16], [8.63, 4.76, 27.72], [2.66, 8.18, 39.48], [3.61, 0.64, 37.58], [2.67, 8.18, 35.62], [3.6, 0.65, 33.66], [2.62, 8.22, 31.74], [3.61, 0.59, 29.72], [3.6, 5.35, 39.48], [4.55, 7.24, 37.58], [3.61, 5.35, 35.62], [4.55, 7.25, 33.65], [3.6, 5.32, 31.76], [4.52, 7.32, 29.91], [4.55, 2.53, 39.48], [5.49, 4.41, 37.58], [4.55, 2.53, 35.62], [5.5, 4.39, 33.66], [4.55, 2.51, 31.66], [5.48, 4.43, 29.86], [9.26, 7.24, 39.48], [0.78, 9.12, 37.58], [9.26, 7.24, 35.62], [0.78, 9.14, 33.66], [9.23, 7.25, 31.72], [0.78, 9.02, 29.68], [0.78, 4.41, 39.48], [1.72, 6.29, 37.58], [0.78, 4.41, 35.62], [1.72, 6.29, 33.66], [0.78, 4.35, 31.72], [1.74, 6.3, 29.89], [1.72, 1.58, 39.48], [2.67, 3.47, 37.58], [1.73, 1.58, 35.62], [2.67, 3.45, 33.68], [1.75, 1.58, 31.65], [2.65, 3.45, 29.74], [6.43, 6.3, 39.48], [7.37, 8.18, 37.58], [6.44, 6.29, 35.62], [7.38, 8.2, 33.67], [6.44, 6.3, 31.74], [7.34, 8.21, 29.76], [7.37, 3.47, 39.48], [8.32, 5.35, 37.58], [7.38, 3.47, 35.62], [8.32, 5.34, 33.66], [7.4, 3.43, 31.68], [8.32, 5.39, 29.86], [8.31, 0.64, 39.48], [9.26, 2.52, 37.58], [8.32, 0.64, 35.62], [9.26, 2.51, 33.68], [8.36, 0.66, 31.67], [9.3, 2.44, 29.7], [5.49, 9.12, 39.48], [6.43, 1.58, 37.58], [5.49, 9.12, 35.62], [6.44, 1.6, 33.68], [5.52, 9.2, 31.72], [6.47, 1.56, 29.7]], "largest_force_eV_per_A": 0.012}, "run_times": ["structure search with the learned potential PET-MAD and D3 (228 atoms): 261 s on 16 vCPUs (AMD EPYC).", "r²SCAN+rVV10 potentials and edges of a bulk crystal in our DFT code (28 atoms): 17 s on 16 vCPUs (Intel Xeon).", "HSE06 band edges of a bulk crystal in our DFT code (28 atoms): 17 s on 60 vCPUs (AMD EPYC).", "r²SCAN+rVV10 relaxation of a slab in our DFT code, 3 runs (60 to 228 atoms): 23 to 1,402 s each on 16 vCPUs (AMD EPYC).", "r²SCAN+rVV10 single point of a slab in our DFT code (228 atoms): 743 s on 60 vCPUs (AMD EPYC).", "r²SCAN+rVV10 single point of a slab in our DFT code, 2 runs (60 to 168 atoms): 36 to 388 s each on 16 vCPUs (AMD EPYC)."]}